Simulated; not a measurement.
{"property": "nucleation of a metal on a surface: a small cluster, flat against heaped", "metal": "Bi", "atoms": 3, "substrate": "hydroxylated α-Al₂O₃(0001), with 15.3 bridging OH per nm²", "series": ["Bi clusters on hydroxylated α-Al₂O₃(0001), with 15.3 bridging OH per nm², by the number of atoms", "Clusters of 3 atoms on hydroxylated α-Al₂O₃(0001), with 15.3 bridging OH per nm², by the metal", "Clusters of 3 Bi atoms, by the substrate"], "slab": "The slab was cut from the bulk crystal, with 4 Al–O₃–Al layers, of which the lowest is held. Each outer Al was replaced by three H. Its back is bare and relaxed. Its cell has 154 atoms.", "method": "Plane-wave PAW DFT, with a dipole correction, a 2×2 k-mesh and 0.03 eV of Gaussian smearing, from which the energies are extrapolated to none. r²SCAN+rVV10 (cutoff 570 eV) chose the structures. PBEsol (510 eV) and rev-vdW-DF2 (510 eV) relaxed those again wherever they give a value, with no wider search. All are on r²SCAN+rVV10's lattice. In the DFT code each final energy had a search for lower electronic states with collinear spins, which doesn't try every magnetic order. There is no spin–orbit, zero-point or thermal term, and no vibrations were calculated. The free atom is in each method's lowest state, which needn't be the real atom's.", "search": "The learned potentials PET-MAD-S v1.6.0 and PET-OMat-S v1.0.0 (with D3) and a third one relaxed 390 random, grown and altered starts, and any that split or came within 4.3 Å of its periodic image was dropped. r²SCAN+rVV10 at 450 eV on a 1×1 k-mesh shifted off Γ began to relax 14 of their low structures, and went on with 8, of which 3 had the full settings. A potential also chose some of the relaxations' steps, but every structure here ends on DFT's own forces (at most 0.06 eV/Å, or 0.08 in the other relaxed methods).", "definitions": "A cluster is heaped if an atom sits on top of others, or stands over 1.2 Å above one and clearly further from the slab, so an upright one counts. Any other is called flat, and can be tilted, puckered or even three-dimensional. Either may be a saddle. One under which a bond of the slab has parted counts apart, as reacted. Reactions, alloying and defects weren't searched for. But for their difference, the energies are of the lower of flat and heaped, and a positive binding is a gain.", "known_errors": "This method missed our own marks against measurements. In r²SCAN+rVV10, dimers' binding on metals had a median error of 47% (0.09 eV; always guessing the measured median gives 34%), too strong in 6 of 14, with the right sign in 10 of 11 changes over 0.1 eV. Lone atoms' binding, nearly all on metals, had a median error of 26% (0.53 eV; always guessing the measured median gives 15%), too strong in 21 of 26, with the right sign in 48 of 62 changes over 0.1 eV. Whether the flat cluster of six is the lower gave the observed wetting in 50 of 59 pairs, and wrongly said 'wets' in 9 and 'does not wet' in 0, while guessing that metals alone are wetted gets 50. No nitride, silica or passivated face was among these. A search of twice the effort from another seed, on 25 random pairs of this sort, ended over 0.1 eV lower for 8 of 129 structures and as much higher for 1 (by at most 1.2 eV, or 11% of that one's binding against free atoms). It found 6 forms that the first hadn't, and missed 3. With a denser mesh (and a metal one layer thicker) or a wider sheet, the binding per atom of 12 clusters of four against free atoms moved by at most 0.09 eV (2%). Heaped less flat moved by at most 0.11 eV (10% of its mean size), but for one case whose new search missed the lowest heap, by 2.0 eV.", "note": "Its flat form's atoms differ in height by 1.1 Å, so that form isn't a level layer.", "energies_eV": {"heaped less flat, for the whole cluster (positive if flat is lower)": {"r²SCAN+rVV10": 0.43, "PBEsol": 0.45, "rev-vdW-DF2": 0.43}, "binding per atom, against lone adatoms": {"r²SCAN+rVV10": 1.49, "PBEsol": 1.63, "rev-vdW-DF2": 1.51}, "binding of the last atom, against a lone adatom": {"r²SCAN+rVV10": 2.2, "PBEsol": 2.29, "rev-vdW-DF2": 2.07}, "binding per atom, against free atoms": {"r²SCAN+rVV10": 1.78, "PBEsol": 2.08, "rev-vdW-DF2": 2.04}}, "agreement_on_the_sign": {"heaped less flat, for the whole cluster (positive if flat is lower)": "all 3 methods agree", "binding per atom, against lone adatoms": "all 3 methods agree"}, "structures_in_r²SCAN+rVV10": {"surface_cell_ang": [[12.58, 0.0], [-6.29, 10.89]], "flat": {"shape": "planar", "raised_atoms": 0, "distances_between_neighbours_ang": [2.9, 2.91, 2.94], "each_atom's_nearest_in_the_slab_ang": ["O 2.48, H 2.84", "H 2.86", "H 2.90, H 3.25"], "heights_over_the_clean_slab's_highest_atom_but_H_ang": [2.47, 3.61, 3.58], "largest_move_of_a_slab_atom_but_H_ang": 0.08, "bader_charge_e": 0.05, "atoms'_Hirshfeld_moments_muB": [-0.1, 0.5, 0.5], "moment_of_the_cell_muB": 1.0, "highest_filled_and_lowest_empty_level_on_the_mesh_from_the_vacuum_eV": [-4.2, -2.99], "binding_within_the_cluster_lifted_off_and_frozen_eV": 4.36, "binding_of_that_frozen_cluster_to_the_slab_eV": 1.0, "distance_to_its_periodic_image_ang": 9.7, "atoms_from_its_middle_ang": ["Bi -1.11 -1.00 -0.75", "Bi 1.53 -0.61 0.39", "Bi -0.42 1.60 0.36"], "nearest_slab_atoms_ang": ["O -0.79 -0.60 -3.18", "H -3.40 -0.59 -2.38", "H 2.22 -0.34 -2.37", "H -0.04 0.03 -3.23", "H 0.35 2.21 -2.37", "H -2.17 1.26 -2.35", "H -1.12 -3.60 -2.43", "H 1.29 -2.39 -2.37", "O -1.56 -3.25 -3.22", "O -3.41 -1.01 -3.25"]}, "heaped": {"shape": "planar", "raised_atoms": 1, "distances_between_neighbours_ang": [2.85, 2.88, 3.05], "each_atom's_nearest_in_the_slab_ang": ["H 5.03", "H 2.86", "H 2.89, O 3.26"], "heights_over_the_clean_slab's_highest_atom_but_H_ang": [5.83, 3.34, 3.19], "largest_move_of_a_slab_atom_but_H_ang": 0.04, "bader_charge_e": 0.07, "atoms'_Hirshfeld_moments_muB": [0.7, -0.4, 0.7], "moment_of_the_cell_muB": 1.0, "highest_filled_and_lowest_empty_level_on_the_mesh_from_the_vacuum_eV": [-4.49, -3.49], "binding_within_the_cluster_lifted_off_and_frozen_eV": 4.39, "binding_of_that_frozen_cluster_to_the_slab_eV": 0.53, "distance_to_its_periodic_image_ang": 9.7, "atoms_from_its_middle_ang": ["Bi -0.16 -0.05 1.71", "Bi -0.69 1.24 -0.78", "Bi 0.85 -1.19 -0.93"], "nearest_slab_atoms_ang": ["H -0.29 -0.02 -3.31", "O 1.01 -1.77 -4.13", "H 1.76 -1.15 -4.13", "H -1.39 -1.94 -3.27", "H -2.32 2.78 -3.28"]}}, "lone_adatom": {"binding_against_the_free_atom_eV": {"r²SCAN+rVV10": 0.29, "PBEsol": 0.45, "rev-vdW-DF2": 0.52}, "in_r²SCAN+rVV10": {"each_atom's_nearest_in_the_slab_ang": ["O 2.30"], "heights_over_the_clean_slab's_highest_atom_but_H_ang": [2.32], "largest_move_of_a_slab_atom_but_H_ang": 0.1, "bader_charge_e": 0.0, "atoms'_Hirshfeld_moments_muB": [0.9], "moment_of_the_cell_muB": 1.0, "highest_filled_and_lowest_empty_level_on_the_mesh_from_the_vacuum_eV": [-3.81, -2.91]}}, "free_atom's_unpaired_electrons": {"r²SCAN+rVV10": 3.0, "PBEsol": 3.0, "rev-vdW-DF2": 3.0, "HSE06+D3(BJ)": 3.0}, "clean_slab_in_r²SCAN+rVV10": {"band_edges_from_the_vacuum_on_a_3x3_mesh_through_Gamma_eV": [-5.57, -0.57]}, "other_runs": "Those of the lone adatom, the clean slab and the other references are in this pair's record of two atoms, and each smaller cluster's in its own.", "run_times": ["relaxations with a learned potential, and not DFT, 4 runs (157 atoms): 1 to 17 s each on one shared H100.", "search for a cluster's structures on the learned potential PET-MAD-S v1.6.0 (157 atoms): 1,085 s on 8 vCPUs (AMD EPYC).", "search for a cluster's structures on the learned potential PET-OMat-S v1.0.0 (157 atoms): 2,217 s on 8 vCPUs (AMD EPYC).", "r²SCAN+rVV10 points of a first look at a cluster, in the DFT code, 6 runs (157 atoms): 92 to 400 s each on 8 vCPUs (AMD EPYC, AMD EPYC 9755, Intel Xeon).", "r²SCAN+rVV10 points of a first look at a cluster (first steps chosen on PET-OMat-S v1.0.0, corrected to them), in the DFT code, 3 runs (157 atoms): 158 to 209 s each on 8 vCPUs (AMD EPYC 9755).", "r²SCAN+rVV10 points of a first look at a cluster (first steps chosen on PET-MAD-S v1.6.0, corrected to them), in the DFT code, 5 runs (157 atoms): 127 to 180 s each on 8 vCPUs (AMD EPYC, AMD EPYC 9755, Intel Xeon).", "r²SCAN+rVV10 points that relax a cluster, in the DFT code, 6 runs (157 atoms): 178 to 714 s each on 8 vCPUs (AMD EPYC, Intel Xeon).", "r²SCAN+rVV10 points that relax a cluster (first steps chosen on PET-MAD-S v1.6.0, corrected to them), in the DFT code, 2 runs (157 atoms): 163 to 858 s each on 8 vCPUs (Intel Xeon).", "r²SCAN+rVV10 points that relax a cluster, with the search for lower states, in the DFT code, 3 runs (157 atoms): 516 to 791 s each on 16 vCPUs (Intel Xeon).", "PBEsol points that relax a cluster, with the search for lower states, in the DFT code, 2 runs (157 atoms): 360 to 624 s each on 16 vCPUs (AMD EPYC, Intel Xeon).", "rev-vdW-DF2 points that relax a cluster, with the search for lower states, in the DFT code, 2 runs (157 atoms): 329 to 914 s each on 16 vCPUs (Intel Xeon).", "r²SCAN+rVV10 single points of a cluster lifted off its slab, with the search for lower states, in the DFT code, 2 runs (3 atoms): 156 to 253 s each on 8 vCPUs (Intel Xeon)."]}